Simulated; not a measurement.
{"series": "On fluorides and fluorinated surfaces, a metal atom takes 2 CH₃CN", "what_changes": "the surface", "about": "These values are gathered from the members' own records, and the series may have further members that aren't given here. A pair of members is compared in the methods that have both. The methods disagree on it if two put it in opposite orders, each by more than any stated margin, and it's otherwise too close to tell if one is within that margin. Signs are counted likewise. A percentage is null where the mean size is within the margin. Agreement between methods doesn't show that they're right.", "quantities": [{"quantity": "the energy to take up the last ligand, in eV", "methods_and_checks": ["A model of a step in thermal atomic layer etching. Materials and reagents are varied systematically, so this pair needn't be a known or workable etch. Each value is the energy of its equation's right side less the left, so a large positive one is a very unfavourable step. What isn't in square brackets is a gas. Each gas is the one written molecule, though some would condense or form dimers, as those of Al and Ga do strongly. Plane-wave PAW DFT, with no zero-point terms. Learned potentials proposed the structures, r²SCAN+rVV10 converged them, and any other method is a single point on those. RPBE has no dispersion term, so can put a state that dispersion binds, as it does a large adsorbed molecule, far too high. This sort of step hasn't been checked against measurements on surfaces. With two or more ligands on the atom, one search alone can miss a far lower form. "], "members": [{"member": "GaF₃(01-12) at its fivefold site", "note": "One of its states wasn't found as a sound minimum, though it may have one."}, {"member": "HfF₄(100)", "note": "[Hf with 1 CH₃CN] + CH₃CN → [Hf with 2 CH₃CN].", "r²SCAN+rVV10": -1.05, "HSE06-D3(BJ)": -0.93, "rev-vdW-DF2": -0.87, "RPBE": -0.02, "ωB97M-V": -1.06}, {"member": "InF₃(01-12)", "note": "[In with 1 CH₃CN] + CH₃CN → [In with 2 CH₃CN]. With 1 CH₃CN, 1 of the surface's own F has gone to a new site, and that state's energy includes this, on which the methods can differ much. With 2 CH₃CN, 2 of the surface's own F have gone to new sites, and that state's energy includes this, on which the methods can differ much. By a learned potential, the surface with 2 CH₃CN on its In atom is metastable by about 0.9 eV. Its own record lists a doubt.", "r²SCAN+rVV10": -0.22, "HSE06-D3(BJ)": -0.26, "rev-vdW-DF2": -0.24, "RPBE": 0.05, "ωB97M-V": -0.16}, {"member": "LaF₃(0001)", "note": "[La with 1 CH₃CN] + CH₃CN → [La with 2 CH₃CN]. With 2 CH₃CN, 1 of the surface's own F has gone to a new site, and that state's energy includes this, on which the methods can differ much. With 2 CH₃CN, a ligand is mainly bonded to a neighbouring La atom. By a learned potential, the surface with 2 CH₃CN on its La atom is metastable by about 0.7 eV.", "r²SCAN+rVV10": -0.09, "HSE06-D3(BJ)": -0.06, "rev-vdW-DF2": -0.01, "RPBE": 0.67, "ωB97M-V": -0.01}, {"member": "LiF(100)", "note": "One of its states wasn't found as a sound minimum, though it may have one."}, {"member": "MgF₂(110)", "note": "One of its states wasn't found as a sound minimum, though it may have one."}, {"member": "ScF₃(100) at its fivefold site", "note": "[Sc with 1 CH₃CN] + CH₃CN → [Sc with 2 CH₃CN]. By a learned potential, the surface with 2 CH₃CN on its Sc atom is metastable by about 1.1 eV. Its own record lists a doubt.", "r²SCAN+rVV10": -0.49, "HSE06-D3(BJ)": -0.38, "rev-vdW-DF2": -0.31, "RPBE": 0.41, "ωB97M-V": -0.47}, {"member": "SnF₄(001)", "note": "[Sn with 1 CH₃CN] + CH₃CN → [Sn with 2 CH₃CN]. By a learned potential, the surface with 2 CH₃CN on its Sn atom is metastable by about 0.4 eV.", "r²SCAN+rVV10": -0.68, "HSE06-D3(BJ)": -0.56, "rev-vdW-DF2": -0.5, "RPBE": 0.26, "ωB97M-V": -0.66}, {"member": "ZnF₂(110)", "note": "One of its states wasn't found as a sound minimum, though it may have one."}, {"member": "fluorinated monoclinic HfO₂(-111), with 18.3 F per nm²", "note": "[Hf with 1 CH₃CN] + CH₃CN → [Hf with 2 CH₃CN]. It starts from a rebuilt surface, 1.19 eV below the prepared one in r²SCAN+rVV10, in which the Hf atom has already come out onto the surface, 6.3 Å from its site, and has 6 F as neighbours. An O and an F have also traded sites 8 Å from that atom, which gives 0.2 eV of that gain. With 1 CH₃CN, 1 of the surface's own O has changed site. That state's energy includes this, on which the methods can differ much. With 2 CH₃CN, 1 of the surface's own O has changed site. That state's energy includes this, on which the methods can differ much. With 2 CH₃CN, the Hf atom has moved 6.3 Å from its place in the rebuilt surface. The whole face can rebuild to a lower form. Its own record lists a doubt.", "r²SCAN+rVV10": -1.15, "HSE06-D3(BJ)": -1.0, "rev-vdW-DF2": -0.89, "RPBE": 0.06, "ωB97M-V": -1.18}, {"member": "fluorinated monoclinic ZrO₂(-111), with 18.0 F per nm²", "note": "[Zr with 1 CH₃CN] + CH₃CN → [Zr with 2 CH₃CN]. It starts from a rebuilt surface, 0.85 eV below the prepared one in r²SCAN+rVV10, in which the Zr atom has already come out onto the surface, 6.4 Å from its site, and has 6 F as neighbours. An O and an F have also traded sites 8 Å from that atom, which gives 0.2 eV of that gain. With 1 CH₃CN, 1 of the surface's own O has changed site. That state's energy includes this, on which the methods can differ much. With 2 CH₃CN, 1 of the surface's own O has changed site. That state's energy includes this, on which the methods can differ much. With 2 CH₃CN, the Zr atom has moved 6.4 Å from its place in the rebuilt surface. The whole face can rebuild to a lower form. Its own record lists a doubt.", "r²SCAN+rVV10": -1.13, "HSE06-D3(BJ)": -0.98, "rev-vdW-DF2": -0.9, "RPBE": 0.06, "ωB97M-V": -1.13}, {"member": "fluorinated rutile SnO₂(110), with 9.3 F per nm²", "note": "One of its states wasn't found as a sound minimum, though it may have one."}, {"member": "fluorinated wurtzite ZnO(10-10), with 11.9 F per nm²", "note": "[Zn with 1 CH₃CN] + CH₃CN → [Zn with 2 CH₃CN]. With 1 CH₃CN, 1 of the surface's own O has changed site. That state's energy includes this, on which the methods can differ much. With 2 CH₃CN, 1 of the surface's own O has changed site. That state's energy includes this, on which the methods can differ much. With 2 CH₃CN, the Zn atom has moved 4.1 Å from its site, and is already partly removed. The whole face can rebuild to a lower form.", "r²SCAN+rVV10": -1.23, "HSE06-D3(BJ)": -0.87, "rev-vdW-DF2": -0.71, "RPBE": 0.64, "ωB97M-V": -1.03}, {"member": "fluorinated α-Al₂O₃(0001), with 10.2 F per nm²", "note": "[Al with 1 CH₃CN] + CH₃CN → [Al with 2 CH₃CN]. It starts from a rebuilt surface, 0.97 eV below the prepared one in r²SCAN+rVV10, in which the Al atom has moved 5.5 Å and has 3 F and 3 O as neighbours. With 1 CH₃CN, 1 of the surface's own F has gone to a new site, and that state's energy includes this, on which the methods can differ much. With 2 CH₃CN, 2 of the surface's own F have gone to new sites, and that state's energy includes this, on which the methods can differ much. By a learned potential, the surface with 2 CH₃CN on its Al atom is metastable by about 0.5 eV. Its own record lists a doubt.", "r²SCAN+rVV10": -1.0, "HSE06-D3(BJ)": -0.97, "rev-vdW-DF2": -0.88, "RPBE": -0.19, "ωB97M-V": -0.96}, {"member": "fluorinated α-Al₂O₃(0001), with 15.3 F per nm²", "note": "[Al with 1 CH₃CN] + CH₃CN → [Al with 2 CH₃CN]. With 1 CH₃CN, the Al atom has moved 2.1 Å from its site, and is already partly removed. In r²SCAN+rVV10 the first CH₃CN's uptake costs 1.13 eV. So the state with one may be a forced one, or have a lower form, which makes the second's uptake look stronger. With 2 CH₃CN, the Al atom has moved 1.7 Å from its site, and is already partly removed. By a learned potential, the surface with 1 CH₃CN on its Al atom is metastable by about 1.3 eV. Its own record lists a doubt.", "r²SCAN+rVV10": -1.31, "HSE06-D3(BJ)": -1.13, "rev-vdW-DF2": -1.04, "RPBE": -0.12, "ωB97M-V": -1.24}, {"member": "fluorinated β-Ga₂O₃(010), with 11.6 F per nm²", "note": "[Ga with 1 CH₃CN] + CH₃CN → [Ga with 2 CH₃CN]. With 2 CH₃CN, 1 of the surface's own F has gone to a new site, and that state's energy includes this, on which the methods can differ much. By a learned potential, the surface with 2 CH₃CN on its Ga atom is metastable by about 0.8 eV. The whole face can rebuild to a lower form.", "r²SCAN+rVV10": -0.39, "HSE06-D3(BJ)": -0.33, "rev-vdW-DF2": -0.18, "RPBE": 0.7, "ωB97M-V": -0.3}, {"member": "α-AlF₃(01-12) at its fivefold site", "note": "One of its states wasn't found as a sound minimum, though it may have one."}, {"member": "α-AlF₃(01-12) at its sixfold site", "note": "[Al with 1 CH₃CN] + CH₃CN → [Al with 2 CH₃CN]. With 1 CH₃CN, 1 of the surface's own F has gone to a new site, and that state's energy includes this, on which the methods can differ much. With 2 CH₃CN, the Al atom has moved 3.1 Å from its site, and is already partly removed. By a learned potential, the surface with 2 CH₃CN on its Al atom is metastable by about 2.1 eV.", "r²SCAN+rVV10": 0.01, "HSE06-D3(BJ)": -0.12, "rev-vdW-DF2": -0.18, "RPBE": -0.29, "ωB97M-V": 0.01}, {"member": "α-AlF₃(01-12) with one added AlF₃ unit", "note": "[Al with 1 CH₃CN] + CH₃CN → [Al with 2 CH₃CN]. By a learned potential, the surface with 2 CH₃CN on its Al atom is metastable by about 0.9 eV.", "r²SCAN+rVV10": -1.36, "HSE06-D3(BJ)": -1.31, "rev-vdW-DF2": -1.24, "RPBE": -0.79, "ωB97M-V": -1.29}, {"member": "β-ZrF₄(100)", "note": "[Zr with 1 CH₃CN] + CH₃CN → [Zr with 2 CH₃CN].", "r²SCAN+rVV10": -1.02, "HSE06-D3(BJ)": -0.89, "rev-vdW-DF2": -0.83, "RPBE": 0.02, "ωB97M-V": -1.01}, {"member": "β-ZrF₄(100) with one added ZrF₄ unit", "note": "[Zr with 1 CH₃CN] + CH₃CN → [Zr with 2 CH₃CN]. It starts from a rebuilt surface, 0.06 eV below the prepared one in r²SCAN+rVV10, in which the Zr atom has 6 F as neighbours. HSE06-D3(BJ), rev-vdW-DF2 and above all RPBE put the prepared surface below the rebuilt one, which shifts their values wherever only one side is rebuilt. With 1 CH₃CN, 1 of the surface's own F has gone to a new site, and that state's energy includes this, on which the methods can differ much. With 2 CH₃CN, 1 of the surface's own F has gone to a new site, and that state's energy includes this, on which the methods can differ much.", "r²SCAN+rVV10": -1.31, "HSE06-D3(BJ)": -1.12, "rev-vdW-DF2": -0.96, "RPBE": 0.11, "ωB97M-V": -1.29}], "agreement": {"margin": 0.03, "all methods but RPBE": {"on_each_member's_sign": {"agree": 13, "disagree": 0, "too_close_to_tell": 2}, "on_each_pair's_order": {"agree": 87, "disagree": 10, "too_close_to_tell": 8}}, "all methods": {"on_each_member's_sign": {"agree": 3, "disagree": 9, "too_close_to_tell": 3}, "on_each_pair's_order": {"agree": 57, "disagree": 40, "too_close_to_tell": 8}}, "HSE06-D3(BJ) against r²SCAN+rVV10": {"on_each_member's_sign": {"agree": 14, "disagree": 0, "too_close_to_tell": 1}, "on_each_pair's_order": {"agree": 92, "disagree": 6, "too_close_to_tell": 7}, "mean_difference": 0.101, "mean_absolute_difference_as_percent_of_the_mean_size": 14.9, "mean_absolute_difference_in_changes_between_members_as_percent_of_their_mean_size": 22.7}, "rev-vdW-DF2 against r²SCAN+rVV10": {"on_each_member's_sign": {"agree": 13, "disagree": 0, "too_close_to_tell": 2}, "on_each_pair's_order": {"agree": 88, "disagree": 7, "too_close_to_tell": 10}, "mean_difference": 0.179, "mean_absolute_difference_as_percent_of_the_mean_size": 24.9, "mean_absolute_difference_in_changes_between_members_as_percent_of_their_mean_size": 31.8}, "ωB97M-V against r²SCAN+rVV10": {"on_each_member's_sign": {"agree": 13, "disagree": 0, "too_close_to_tell": 2}, "on_each_pair's_order": {"agree": 95, "disagree": 2, "too_close_to_tell": 8}, "mean_difference": 0.0427, "mean_absolute_difference_as_percent_of_the_mean_size": 5.8, "mean_absolute_difference_in_changes_between_members_as_percent_of_their_mean_size": 11.1}, "RPBE against r²SCAN+rVV10": {"on_each_member's_sign": {"agree": 3, "disagree": 9, "too_close_to_tell": 3}, "on_each_pair's_order": {"agree": 58, "disagree": 38, "too_close_to_tell": 9}, "mean_difference": 0.933, "mean_absolute_difference_as_percent_of_the_mean_size": 117.3, "mean_absolute_difference_in_changes_between_members_as_percent_of_their_mean_size": 99.9}}}, {"quantity": "the energy for the atom to leave with its ligands, in eV", "methods_and_checks": ["A model of a step in thermal atomic layer etching. Materials and reagents are varied systematically, so this pair needn't be a known or workable etch. Each value is the energy of its equation's right side less the left, so a large positive one is a very unfavourable step. What isn't in square brackets is a gas. Each gas is the one written molecule, though some would condense or form dimers, as those of Al and Ga do strongly. Plane-wave PAW DFT, with no zero-point terms. Learned potentials proposed the structures, r²SCAN+rVV10 converged them, and any other method is a single point on those. RPBE has no dispersion term, so can put a state that dispersion binds, as it does a large adsorbed molecule, far too high. This sort of step hasn't been checked against measurements on surfaces. With two or more ligands on the atom, one search alone can miss a far lower form. "], "members": [{"member": "GaF₃(01-12) at its fivefold site", "note": "One of its states wasn't found as a sound minimum, though it may have one."}, {"member": "HfF₄(100)", "note": "[Hf with 2 CH₃CN] → [vacancy] + HfF₄(CH₃CN)₂.", "r²SCAN+rVV10": 5.03, "HSE06-D3(BJ)": 4.52, "rev-vdW-DF2": 3.87, "RPBE": 0.84, "ωB97M-V": 5.11}, {"member": "InF₃(01-12)", "note": "[In with 2 CH₃CN] → [vacancy] + InF₃(CH₃CN)₂. With 2 CH₃CN, 2 of the surface's own F have gone to new sites, and that state's energy includes this, on which the methods can differ much. By a learned potential, the surface with 2 CH₃CN on its In atom is metastable by about 0.9 eV. Its own record lists a doubt.", "r²SCAN+rVV10": 4.1, "HSE06-D3(BJ)": 3.78, "rev-vdW-DF2": 3.32, "RPBE": 1.58, "ωB97M-V": 3.88}, {"member": "LaF₃(0001)", "note": "[La with 2 CH₃CN] → [vacancy] + LaF₃(CH₃CN)₂. With 2 CH₃CN, 1 of the surface's own F has gone to a new site, and that state's energy includes this, on which the methods can differ much. With 2 CH₃CN, a ligand is mainly bonded to a neighbouring La atom. By a learned potential, the surface with 2 CH₃CN on its La atom is metastable by about 0.7 eV.", "r²SCAN+rVV10": 5.45, "HSE06-D3(BJ)": 5.07, "rev-vdW-DF2": 4.45, "RPBE": 1.41, "ωB97M-V": 5.56}, {"member": "LiF(100)", "note": "One of its states wasn't found as a sound minimum, though it may have one."}, {"member": "MgF₂(110)", "note": "One of its states wasn't found as a sound minimum, though it may have one."}, {"member": "ScF₃(100) at its fivefold site", "note": "[Sc with 2 CH₃CN] → [vacancy] + ScF₃(CH₃CN)₂. By a learned potential, the surface with 2 CH₃CN on its Sc atom is metastable by about 1.1 eV. In r²SCAN+rVV10 the vacancy can heal by 0.5 eV. Its own record lists a doubt.", "r²SCAN+rVV10": 5.11, "HSE06-D3(BJ)": 5.53, "rev-vdW-DF2": 4.66, "RPBE": 3.63, "ωB97M-V": 5.2}, {"member": "SnF₄(001)", "note": "[Sn with 2 CH₃CN] → [vacancy] + SnF₄(CH₃CN)₂. By a learned potential, the surface with 2 CH₃CN on its Sn atom is metastable by about 0.4 eV.", "r²SCAN+rVV10": 4.84, "HSE06-D3(BJ)": 4.15, "rev-vdW-DF2": 3.75, "RPBE": 1.27, "ωB97M-V": 4.61}, {"member": "ZnF₂(110)", "note": "One of its states wasn't found as a sound minimum, though it may have one."}, {"member": "fluorinated monoclinic HfO₂(-111), with 18.3 F per nm²", "note": "[Hf with 2 CH₃CN] → [vacancy] + HfF₄(CH₃CN)₂. It starts from a rebuilt surface, 1.19 eV below the prepared one in r²SCAN+rVV10, in which the Hf atom has already come out onto the surface, 6.3 Å from its site, and has 6 F as neighbours. An O and an F have also traded sites 8 Å from that atom, which gives 0.2 eV of that gain. With 2 CH₃CN, 1 of the surface's own O has changed site. That state's energy includes this, on which the methods can differ much. With 2 CH₃CN, the Hf atom has moved 6.3 Å from its place in the rebuilt surface. The whole face can rebuild to a lower form. Its own record lists a doubt.", "r²SCAN+rVV10": 4.32, "HSE06-D3(BJ)": 3.99, "rev-vdW-DF2": 3.32, "ωB97M-V": 4.45}, {"member": "fluorinated monoclinic ZrO₂(-111), with 18.0 F per nm²", "note": "[Zr with 2 CH₃CN] → [vacancy] + ZrF₄(CH₃CN)₂. It starts from a rebuilt surface, 0.85 eV below the prepared one in r²SCAN+rVV10, in which the Zr atom has already come out onto the surface, 6.4 Å from its site, and has 6 F as neighbours. An O and an F have also traded sites 8 Å from that atom, which gives 0.2 eV of that gain. With 2 CH₃CN, 1 of the surface's own O has changed site. That state's energy includes this, on which the methods can differ much. With 2 CH₃CN, the Zr atom has moved 6.4 Å from its place in the rebuilt surface. The whole face can rebuild to a lower form. Its own record lists a doubt.", "r²SCAN+rVV10": 4.13, "HSE06-D3(BJ)": 3.9, "rev-vdW-DF2": 3.24, "RPBE": 0.33, "ωB97M-V": 4.26}, {"member": "fluorinated rutile SnO₂(110), with 9.3 F per nm²", "note": "One of its states wasn't found as a sound minimum, though it may have one."}, {"member": "fluorinated wurtzite ZnO(10-10), with 11.9 F per nm²", "note": "[Zn with 2 CH₃CN] → [vacancy] + ZnF₂(CH₃CN)₂. With 2 CH₃CN, 1 of the surface's own O has changed site. That state's energy includes this, on which the methods can differ much. With 2 CH₃CN, the Zn atom has moved 4.1 Å from its site, and is already partly removed. Around the vacancy, 1 of the surface's own O has changed site. That state's energy includes this, on which the methods can differ much. The whole face can rebuild to a lower form.", "r²SCAN+rVV10": 4.09, "HSE06-D3(BJ)": 3.73, "rev-vdW-DF2": 3.27, "RPBE": 1.27, "ωB97M-V": 3.99}, {"member": "fluorinated α-Al₂O₃(0001), with 10.2 F per nm²", "note": "[Al with 2 CH₃CN] → [vacancy] + AlF₃(CH₃CN)₂. It starts from a rebuilt surface, 0.97 eV below the prepared one in r²SCAN+rVV10, in which the Al atom has moved 5.5 Å and has 3 F and 3 O as neighbours. With 2 CH₃CN, 2 of the surface's own F have gone to new sites, and that state's energy includes this, on which the methods can differ much. By a learned potential, the surface with 2 CH₃CN on its Al atom is metastable by about 0.5 eV. Its own record lists a doubt.", "r²SCAN+rVV10": 5.36, "HSE06-D3(BJ)": 5.3, "rev-vdW-DF2": 4.79, "RPBE": 2.99, "ωB97M-V": 5.23}, {"member": "fluorinated α-Al₂O₃(0001), with 15.3 F per nm²", "note": "[Al with 2 CH₃CN] → [vacancy] + AlF₃(CH₃CN)₂. With 2 CH₃CN, the Al atom has moved 1.7 Å from its site, and is already partly removed. By a learned potential, the surface with 2 CH₃CN on its Al atom is metastable by about 0.3 eV. Its own record lists a doubt.", "r²SCAN+rVV10": 3.08, "HSE06-D3(BJ)": 2.79, "rev-vdW-DF2": 2.45, "RPBE": 0.37, "ωB97M-V": 3.01}, {"member": "fluorinated β-Ga₂O₃(010), with 11.6 F per nm²", "note": "[Ga with 2 CH₃CN] → [vacancy] + GaF₃(CH₃CN)₂. With 2 CH₃CN, 1 of the surface's own F has gone to a new site, and that state's energy includes this, on which the methods can differ much. By a learned potential, the surface with 2 CH₃CN on its Ga atom is metastable by about 0.8 eV. In r²SCAN+rVV10 the vacancy can heal by 1.2 eV. The whole face can rebuild to a lower form.", "r²SCAN+rVV10": 5.19, "HSE06-D3(BJ)": 4.61, "rev-vdW-DF2": 4.07, "RPBE": 1.22, "ωB97M-V": 5.07}, {"member": "α-AlF₃(01-12) at its fivefold site", "note": "One of its states wasn't found as a sound minimum, though it may have one."}, {"member": "α-AlF₃(01-12) at its sixfold site", "note": "[Al with 2 CH₃CN] → [vacancy] + AlF₃(CH₃CN)₂. With 2 CH₃CN, the Al atom has moved 3.1 Å from its site, and is already partly removed. By a learned potential, the surface with 2 CH₃CN on its Al atom is metastable by about 2.1 eV. In r²SCAN+rVV10 the vacancy can heal by 0.8 eV.", "r²SCAN+rVV10": 5.47, "HSE06-D3(BJ)": 5.12, "rev-vdW-DF2": 4.74, "RPBE": 3.04, "ωB97M-V": 5.28}, {"member": "α-AlF₃(01-12) with one added AlF₃ unit", "note": "[Al with 2 CH₃CN] → [vacancy] + AlF₃(CH₃CN)₂. By a learned potential, the surface with 2 CH₃CN on its Al atom is metastable by about 0.9 eV.", "r²SCAN+rVV10": 4.06, "HSE06-D3(BJ)": 3.74, "rev-vdW-DF2": 3.5, "RPBE": 1.92, "ωB97M-V": 3.89}, {"member": "β-ZrF₄(100)", "note": "[Zr with 2 CH₃CN] → [vacancy] + ZrF₄(CH₃CN)₂.", "r²SCAN+rVV10": 4.73, "HSE06-D3(BJ)": 4.29, "rev-vdW-DF2": 3.63, "RPBE": 0.57, "ωB97M-V": 4.79}, {"member": "β-ZrF₄(100) with one added ZrF₄ unit", "note": "[Zr with 2 CH₃CN] → [vacancy] + ZrF₄(CH₃CN)₂. It starts from a rebuilt surface, 0.06 eV below the prepared one in r²SCAN+rVV10, in which the Zr atom has 6 F as neighbours. HSE06-D3(BJ), rev-vdW-DF2 and above all RPBE put the prepared surface below the rebuilt one, which shifts their values wherever only one side is rebuilt. With 2 CH₃CN, 1 of the surface's own F has gone to a new site, and that state's energy includes this, on which the methods can differ much.", "r²SCAN+rVV10": 3.48, "HSE06-D3(BJ)": 3.06, "rev-vdW-DF2": 2.59, "RPBE": 0.06, "ωB97M-V": 3.49}]}, {"quantity": "the energy of the whole removal from this site, in eV", "methods_and_checks": ["A model of a step in thermal atomic layer etching. Materials and reagents are varied systematically, so this pair needn't be a known or workable etch. Each value is the energy of its equation's right side less the left, so a large positive one is a very unfavourable step. What isn't in square brackets is a gas. Each gas is the one written molecule, though some would condense or form dimers, as those of Al and Ga do strongly. Plane-wave PAW DFT, with no zero-point terms. Learned potentials proposed the structures, r²SCAN+rVV10 converged them, and any other method is a single point on those. RPBE has no dispersion term, so can put a state that dispersion binds, as it does a large adsorbed molecule, far too high. This sort of step hasn't been checked against measurements on surfaces. With two or more ligands on the atom, one search alone can miss a far lower form. "], "members": [{"member": "GaF₃(01-12) at its fivefold site", "note": "[surface] + 2 CH₃CN → [vacancy] + GaF₃(CH₃CN)₂. In r²SCAN+rVV10 the vacancy can heal by 1.1 eV.", "r²SCAN+rVV10": 3.03, "HSE06-D3(BJ)": 2.65, "rev-vdW-DF2": 2.3, "RPBE": 1.27, "ωB97M-V": 2.94}, {"member": "HfF₄(100)", "note": "[surface] + 2 CH₃CN → [vacancy] + HfF₄(CH₃CN)₂.", "r²SCAN+rVV10": 2.25, "HSE06-D3(BJ)": 1.97, "rev-vdW-DF2": 1.51, "RPBE": 0.13, "ωB97M-V": 2.33}, {"member": "InF₃(01-12)", "note": "[surface] + 2 CH₃CN → [vacancy] + InF₃(CH₃CN)₂. Its own record lists a doubt.", "r²SCAN+rVV10": 3.01, "HSE06-D3(BJ)": 2.69, "rev-vdW-DF2": 2.28, "RPBE": 1.32, "ωB97M-V": 2.89}, {"member": "LaF₃(0001)", "note": "[surface] + 2 CH₃CN → [vacancy] + LaF₃(CH₃CN)₂.", "r²SCAN+rVV10": 4.69, "HSE06-D3(BJ)": 4.34, "rev-vdW-DF2": 3.87, "RPBE": 2.06, "ωB97M-V": 4.88}, {"member": "LiF(100)", "note": "[surface] + 2 CH₃CN → [vacancy] + LiF(CH₃CN)₂.", "r²SCAN+rVV10": 2.66, "HSE06-D3(BJ)": 2.72, "rev-vdW-DF2": 2.37, "RPBE": 2.01, "ωB97M-V": 2.61}, {"member": "MgF₂(110)", "note": "[surface] + 2 CH₃CN → [vacancy] + MgF₂(CH₃CN)₂. In r²SCAN+rVV10 the vacancy can heal by 1.0 eV.", "r²SCAN+rVV10": 4.38, "HSE06-D3(BJ)": 4.19, "rev-vdW-DF2": 3.77, "RPBE": 2.98, "ωB97M-V": 4.23}, {"member": "ScF₃(100) at its fivefold site", "note": "[surface] + 2 CH₃CN → [vacancy] + ScF₃(CH₃CN)₂. In r²SCAN+rVV10 the vacancy can heal by 0.5 eV. Its own record lists a doubt.", "r²SCAN+rVV10": 3.07, "HSE06-D3(BJ)": 3.64, "rev-vdW-DF2": 2.96, "RPBE": 3.15, "ωB97M-V": 3.16}, {"member": "SnF₄(001)", "note": "[surface] + 2 CH₃CN → [vacancy] + SnF₄(CH₃CN)₂.", "r²SCAN+rVV10": 3.11, "HSE06-D3(BJ)": 2.79, "rev-vdW-DF2": 2.11, "RPBE": 0.82, "ωB97M-V": 2.98}, {"member": "ZnF₂(110)", "note": "[surface] + 2 CH₃CN → [vacancy] + ZnF₂(CH₃CN)₂. In r²SCAN+rVV10 the vacancy can heal by 0.7 eV.", "r²SCAN+rVV10": 2.76, "HSE06-D3(BJ)": 2.51, "rev-vdW-DF2": 2.15, "RPBE": 1.33, "ωB97M-V": 2.74}, {"member": "fluorinated monoclinic HfO₂(-111), with 18.3 F per nm²", "note": "[surface] + 2 CH₃CN → [vacancy] + HfF₄(CH₃CN)₂. It starts from a rebuilt surface, 1.19 eV below the prepared one in r²SCAN+rVV10, in which the Hf atom has already come out onto the surface, 6.3 Å from its site, and has 6 F as neighbours. An O and an F have also traded sites 8 Å from that atom, which gives 0.2 eV of that gain. The whole face can rebuild to a lower form. Its own record lists a doubt.", "r²SCAN+rVV10": 1.38, "HSE06-D3(BJ)": 1.33, "rev-vdW-DF2": 1.01, "ωB97M-V": 1.51}, {"member": "fluorinated monoclinic ZrO₂(-111), with 18.0 F per nm²", "note": "[surface] + 2 CH₃CN → [vacancy] + ZrF₄(CH₃CN)₂. It starts from a rebuilt surface, 0.85 eV below the prepared one in r²SCAN+rVV10, in which the Zr atom has already come out onto the surface, 6.4 Å from its site, and has 6 F as neighbours. An O and an F have also traded sites 8 Å from that atom, which gives 0.2 eV of that gain. The whole face can rebuild to a lower form. Its own record lists a doubt.", "r²SCAN+rVV10": 1.35, "HSE06-D3(BJ)": 1.28, "rev-vdW-DF2": 0.98, "RPBE": 0.27, "ωB97M-V": 1.42}, {"member": "fluorinated rutile SnO₂(110), with 9.3 F per nm²", "note": "[surface] + 2 CH₃CN → [vacancy] + SnF₄(CH₃CN)₂. Its own record lists a doubt.", "r²SCAN+rVV10": 4.5, "HSE06-D3(BJ)": 4.48, "rev-vdW-DF2": 3.52, "RPBE": 2.02, "ωB97M-V": 4.67}, {"member": "fluorinated wurtzite ZnO(10-10), with 11.9 F per nm²", "note": "[surface] + 2 CH₃CN → [vacancy] + ZnF₂(CH₃CN)₂. Around the vacancy, 1 of the surface's own O has changed site. That state's energy includes this, on which the methods can differ much. The whole face can rebuild to a lower form.", "HSE06-D3(BJ)": 1.51, "rev-vdW-DF2": 1.27, "RPBE": 0.91, "ωB97M-V": 1.56}, {"member": "fluorinated α-Al₂O₃(0001), with 10.2 F per nm²", "note": "[surface] + 2 CH₃CN → [vacancy] + AlF₃(CH₃CN)₂. It starts from a rebuilt surface, 0.97 eV below the prepared one in r²SCAN+rVV10, in which the Al atom has moved 5.5 Å and has 3 F and 3 O as neighbours. Its own record lists a doubt.", "r²SCAN+rVV10": 2.49, "HSE06-D3(BJ)": 2.45, "rev-vdW-DF2": 2.16, "RPBE": 1.54, "ωB97M-V": 2.48}, {"member": "fluorinated α-Al₂O₃(0001), with 15.3 F per nm²", "note": "[surface] + 2 CH₃CN → [vacancy] + AlF₃(CH₃CN)₂. Its own record lists a doubt.", "r²SCAN+rVV10": 2.89, "HSE06-D3(BJ)": 2.76, "rev-vdW-DF2": 2.28, "RPBE": 1.13, "ωB97M-V": 2.85}, {"member": "fluorinated β-Ga₂O₃(010), with 11.6 F per nm²", "note": "[surface] + 2 CH₃CN → [vacancy] + GaF₃(CH₃CN)₂. In r²SCAN+rVV10 the vacancy can heal by 1.2 eV. The whole face can rebuild to a lower form.", "r²SCAN+rVV10": 3.25, "HSE06-D3(BJ)": 2.77, "rev-vdW-DF2": 2.55, "RPBE": 1.2, "ωB97M-V": 3.3}, {"member": "α-AlF₃(01-12) at its fivefold site", "note": "[surface] + 2 CH₃CN → [vacancy] + AlF₃(CH₃CN)₂. In r²SCAN+rVV10 the vacancy can heal by 0.7 eV.", "r²SCAN+rVV10": 3.73, "HSE06-D3(BJ)": 3.39, "rev-vdW-DF2": 3.03, "RPBE": 1.92, "ωB97M-V": 3.64}, {"member": "α-AlF₃(01-12) at its sixfold site", "note": "[surface] + 2 CH₃CN → [vacancy] + AlF₃(CH₃CN)₂. In r²SCAN+rVV10 the vacancy can heal by 0.8 eV.", "r²SCAN+rVV10": 3.8, "HSE06-D3(BJ)": 3.46, "rev-vdW-DF2": 3.09, "RPBE": 2.0, "ωB97M-V": 3.7}, {"member": "α-AlF₃(01-12) with one added AlF₃ unit", "note": "[surface] + 2 CH₃CN → [vacancy] + AlF₃(CH₃CN)₂.", "r²SCAN+rVV10": 1.55, "HSE06-D3(BJ)": 1.35, "rev-vdW-DF2": 1.13, "RPBE": 0.5, "ωB97M-V": 1.5}, {"member": "β-ZrF₄(100)", "note": "[surface] + 2 CH₃CN → [vacancy] + ZrF₄(CH₃CN)₂.", "r²SCAN+rVV10": 2.14, "HSE06-D3(BJ)": 1.91, "rev-vdW-DF2": 1.45, "RPBE": 0.03, "ωB97M-V": 2.21}, {"member": "β-ZrF₄(100) with one added ZrF₄ unit", "note": "[surface] + 2 CH₃CN → [vacancy] + ZrF₄(CH₃CN)₂. It starts from a rebuilt surface, 0.06 eV below the prepared one in r²SCAN+rVV10, in which the Zr atom has 6 F as neighbours. HSE06-D3(BJ), rev-vdW-DF2 and above all RPBE put the prepared surface below the rebuilt one, which shifts their values wherever only one side is rebuilt.", "r²SCAN+rVV10": 0.79, "rev-vdW-DF2": 0.09, "ωB97M-V": 0.84}]}, {"quantity": "the energy of the whole removal from the bulk crystal, in eV", "methods_and_checks": ["A model of a step in thermal atomic layer etching. Materials and reagents are varied systematically, so this pair needn't be a known or workable etch. Each value is the energy of its equation's right side less the left, so a large positive one is a very unfavourable step. What isn't in square brackets is a gas. Each gas is the one written molecule, though some would condense or form dimers, as those of Al and Ga do strongly. Plane-wave PAW DFT, with no zero-point terms. Learned potentials proposed the structures, r²SCAN+rVV10 converged them, and any other method is a single point on those. RPBE has no dispersion term, so can put a state that dispersion binds, as it does a large adsorbed molecule, far too high. This sort of step hasn't been checked against measurements on surfaces. With two or more ligands on the atom, one search alone can miss a far lower form. "], "members": [{"member": "GaF₃(01-12) at its fivefold site", "note": "[Ga's share of the crystal] + 2 CH₃CN → GaF₃(CH₃CN)₂. It doesn't depend on the face.", "r²SCAN+rVV10": 1.2, "HSE06-D3(BJ)": 0.95, "rev-vdW-DF2": 0.78, "RPBE": 0.13, "ωB97M-V": 1.14}, {"member": "HfF₄(100)", "note": "[Hf's share of the crystal] + 2 CH₃CN → HfF₄(CH₃CN)₂. It doesn't depend on the face.", "r²SCAN+rVV10": 1.33, "HSE06-D3(BJ)": 1.13, "rev-vdW-DF2": 0.8, "RPBE": -0.19, "ωB97M-V": 1.41}, {"member": "InF₃(01-12)", "note": "[In's share of the crystal] + 2 CH₃CN → InF₃(CH₃CN)₂. It doesn't depend on the face. Its own record lists a doubt.", "r²SCAN+rVV10": 1.82, "HSE06-D3(BJ)": 1.61, "rev-vdW-DF2": 1.37, "RPBE": 0.78, "ωB97M-V": 1.73}, {"member": "LaF₃(0001)", "note": "[La's share of the crystal] + 2 CH₃CN → LaF₃(CH₃CN)₂. It doesn't depend on the face.", "r²SCAN+rVV10": 2.95, "HSE06-D3(BJ)": 2.87, "rev-vdW-DF2": 2.48, "RPBE": 1.4, "ωB97M-V": 3.12}, {"member": "LiF(100)", "note": "[Li's share of the crystal] + 2 CH₃CN → LiF(CH₃CN)₂. It doesn't depend on the face.", "r²SCAN+rVV10": 1.5, "HSE06-D3(BJ)": 1.62, "rev-vdW-DF2": 1.31, "RPBE": 1.1, "ωB97M-V": 1.47}, {"member": "MgF₂(110)", "note": "[Mg's share of the crystal] + 2 CH₃CN → MgF₂(CH₃CN)₂. It doesn't depend on the face.", "r²SCAN+rVV10": 2.54, "HSE06-D3(BJ)": 2.47, "rev-vdW-DF2": 2.16, "RPBE": 1.65, "ωB97M-V": 2.46}, {"member": "ScF₃(100) at its fivefold site", "note": "[Sc's share of the crystal] + 2 CH₃CN → ScF₃(CH₃CN)₂. It doesn't depend on the face. Its own record lists a doubt.", "r²SCAN+rVV10": 1.79, "HSE06-D3(BJ)": 1.81, "rev-vdW-DF2": 1.45, "RPBE": 1.06, "ωB97M-V": 1.86}, {"member": "SnF₄(001)", "note": "[Sn's share of the crystal] + 2 CH₃CN → SnF₄(CH₃CN)₂. It doesn't depend on the face.", "r²SCAN+rVV10": 0.67, "HSE06-D3(BJ)": 0.49, "rev-vdW-DF2": 0.3, "ωB97M-V": 0.65}, {"member": "ZnF₂(110)", "note": "[Zn's share of the crystal] + 2 CH₃CN → ZnF₂(CH₃CN)₂. It doesn't depend on the face.", "r²SCAN+rVV10": 1.58, "HSE06-D3(BJ)": 1.5, "rev-vdW-DF2": 1.22, "RPBE": 0.78, "ωB97M-V": 1.61}, {"member": "α-AlF₃(01-12) at its fivefold site", "note": "[Al's share of the crystal] + 2 CH₃CN → AlF₃(CH₃CN)₂. It doesn't depend on the face.", "r²SCAN+rVV10": 1.47, "HSE06-D3(BJ)": 1.3, "rev-vdW-DF2": 1.1, "RPBE": 0.49, "ωB97M-V": 1.43}, {"member": "α-AlF₃(01-12) at its sixfold site", "note": "[Al's share of the crystal] + 2 CH₃CN → AlF₃(CH₃CN)₂. It doesn't depend on the face.", "r²SCAN+rVV10": 1.47, "HSE06-D3(BJ)": 1.3, "rev-vdW-DF2": 1.1, "RPBE": 0.49, "ωB97M-V": 1.43}, {"member": "α-AlF₃(01-12) with one added AlF₃ unit", "note": "[Al's share of the crystal] + 2 CH₃CN → AlF₃(CH₃CN)₂. It doesn't depend on the face.", "r²SCAN+rVV10": 1.47, "HSE06-D3(BJ)": 1.3, "rev-vdW-DF2": 1.1, "RPBE": 0.49, "ωB97M-V": 1.43}, {"member": "β-ZrF₄(100)", "note": "[Zr's share of the crystal] + 2 CH₃CN → ZrF₄(CH₃CN)₂. It doesn't depend on the face.", "r²SCAN+rVV10": 1.28, "HSE06-D3(BJ)": 1.1, "rev-vdW-DF2": 0.77, "RPBE": -0.25, "ωB97M-V": 1.34}, {"member": "β-ZrF₄(100) with one added ZrF₄ unit", "note": "[Zr's share of the crystal] + 2 CH₃CN → ZrF₄(CH₃CN)₂. It doesn't depend on the face.", "r²SCAN+rVV10": 1.28, "HSE06-D3(BJ)": 1.1, "rev-vdW-DF2": 0.77, "RPBE": -0.25, "ωB97M-V": 1.34}]}]}